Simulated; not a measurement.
{"reaction": "CoCp(CO) + CH3OH → CoH(CH3O)Cp(CO)", "what": "Oxidative addition in the gas: the metal inserts into the O–H bond of CH3OH.", "abbreviations": {"Cp": "cyclopentadienyl, C5H5"}, "about": "One reaction of two uncharged molecules in the gas. The first is a precursor for atomic layer or chemical vapour deposition, a fragment of one or the product of its earlier exchanges, and the other a co-reactant, etchant, by-product or radical that it may meet. Such reactions run where doses overlap, and are only analogues of those on a surface. The reaction was listed by rule, so the same pair may react faster in another way, and its molecules may never have been made. Each is taken as a monomer, though some, such as BH3 and many of Al's, dimerise. Formulas show which atoms are joined, and no multiple bonds.", "method": {"program": "PySCF 2.15.1, in Gaussian basis sets with density fitting. Elements beyond Kr have scalar-relativistic core potentials, and lighter ones no relativity.", "search": "The learned potential OrbMol-v2 searched each molecule's shapes, conformers and spins. It sought the path from random guesses with the bonds half made, and by drawing the free molecules together, and followed each saddle down on both sides. Isomers of one complex are taken to interconvert freely.", "structures": "The lowest few forms of each molecule and the lowest path's saddles were relaxed in ωB97X-D3(BJ), in def2-TZVP with def2-SVP on C and H. So were that path's intermediates, and the reactants' complex and the deepest one where the potential binds them by over 34 kJ/mol, in one whole spin. That functional also gave the harmonic vibrations (by finite differences), the dipoles, the Mayer bond orders and the Hirshfeld charges, whose free atoms are spherical, spin-restricted Hartree–Fock ones.", "energies": "Single points on those structures in def2-TZVPD, with no counterpoise correction. ωB97M-V is the main method, and each molecule has the spin that is lowest in it. Open shells are unrestricted, and so is a singlet saddle, pair's complex or molecule with a partly filled d shell, where ωB97X-D3(BJ) finds that lower. Those states were tested for stability only in that functional, from which the others start. The d⁰ molecules of Cr, Ru and Os were tested too, unless a doubt says otherwise, but are taken as open shells only where all four functionals prefer that by 8 kJ/mol or more, since exact exchange favours it. Other singlet molecules are restricted and untested. r²SCAN has no exact exchange, and usually puts barriers too low. Spin–orbit coupling is left out, but for the levels of free O, OH and halogen atoms, which are from separate first-order PBE0 runs in our DFT code.", "CCSD(T)": "On restricted Hartree–Fock orbitals with a frozen core, in def2-TZVPP, plus MP2's change on going to def2-QZVPP. It isn't extrapolated to a complete basis. Transition metals' outer s and p shells, and the d shells of Ga to Br and In to I, are correlated in these valence bases with no counterpoise correction, which overbinds their saddles and complexes (by up to 26 kJ/mol, or 39%, in a few tests in MP2).", "thermal_terms": "Ideal gases at 1 bar, of rigid rotors with unscaled harmonic vibrations, each in one conformer. The entropy of modes under about 100 cm⁻¹ is damped by Grimme's formula. All the methods share these terms.", "rates": "Transition-state theory from the free reactants over each saddle, with Eckart's tunnelling. That is in series with their meeting, as hard spheres 5 Å across, and with the products' parting, by detailed balance with such a meeting (or for a single product, with its falling apart at kT/h). They're forward rates, in the limit of high pressure, with any complex in a steady state. An error of 10 kJ/mol changes one eightfold at 300 °C. The shared entropies' error can be tenfold too, and isn't in the spread."}, "known_errors": ["Against measurements on small molecules, ωB97M-V missed three of our five marks. Its reaction enthalpies are off by 7 kJ/mol on average (8%) in 27 cases with no transition metal, which passed, and by 20 (24%) in 14 with one, which missed. Its 16 rates of abstraction are off threefold on average, which passed. Its 12 other rates are off twentyfold, and their changes between like cases by 106%, which missed. The worst are its only two of transition metals: Ti(NMe2)4 with NH3 is ten million times too slow, for no known reason, and Fe(CO)4 with H2, which changes spin, 20,000 times too fast. Its 20 activation energies are off by 7 kJ/mol (42%), which missed. In that order CCSD(T), which lacks that Ti case, is off by 6%, 16%, elevenfold, eightfold and 21%. Four more cases have no calculated rate. Nearly all the rates are of silanes and germanes, and none is of Mo, W, Ru, Rh or Ir, nor of an exchange between centres, a silylation, an addition to an oxo or a transfer of O.", "In 47 random cases with a rate, most of them small, a separate search from other random starts gave one over ten times higher in 1 (2%), by 300,000 times, and over ten times lower in 2.", "DFT refines only the potential's lowest saddle for a stage, unless that fails. "], "molecules": {"CoCp(CO)": {"spin": "triplet", "charges_e": ["Co +0.15"], "dipole_D": 1.0, "symmetry_number": 1}, "CH3OH": {"spin": "singlet", "reacting_bonds": ["O–H 0.96 Å, order 0.98"], "charges_e": ["O -0.26"], "dipole_D": 1.78, "symmetry_number": 1}, "CoH(CH3O)Cp(CO)": {"spin": "singlet", "reacting_bonds": ["Co–O 1.86 Å, order 0.85", "Co–H 1.44 Å, order 0.83"], "charges_e": ["Co +0.11"], "dipole_D": 3.32, "symmetry_number": 1}}, "the_parted_bond_in_the_product": "O–H 2.38 Å, order 0.00", "reaction_enthalpy_at_298_K_kJ_mol": {"ωB97M-V": 48.0, "PW6B95-D3(BJ)": 57.7, "PBE0-D3(BJ)": 58.6, "r²SCAN-D4": -6.4, "CCSD(T)": -7.9, "range": "66.5 kJ/mol, 186% of their mean size", "signs": "differ"}, "of_which_zero_point_kJ_mol": 1.1, "reaction_entropy_at_298_K_J_mol_K": -182.1, "ωB97M-V_reaction_free_energy_at_1_bar_kJ_mol": {"100 °C": 116.3, "200 °C": 135.0, "300 °C": 153.5, "400 °C": 171.9}, "paths": [{"whole_spin": "singlet", "tries": 264, "path": "The lowest found. A lower one may exist.", "stages": [{"saddle_between": "the reactants' complex and the product, by descents on the potential, whose saddle is like this one", "imaginary_mode_cm-1": "1112i", "enthalpy_over_the_free_reactants_at_298_K_kJ_mol": {"ωB97M-V": 100.9, "PW6B95-D3(BJ)": 105.7, "PBE0-D3(BJ)": 102.7, "r²SCAN-D4": 34.9, "CCSD(T)": 34.1, "range": "71.6 kJ/mol, 95% of their mean size", "signs": "agree"}, "of_which_zero_point_kJ_mol": -2.6, "entropy_at_298_K_J_mol_K": -184.7, "parting": ["O–H 1.47 Å, order 0.23"], "forming": ["Co–O 1.90 Å, order 0.66", "Co–H 1.46 Å, order 0.65"], "charge_on_the_first_reactants_atoms_e": 0.14, "structure_Å": "Co 0.00 0.00 0.00; C 0.15 -1.04 1.86; H 0.39 -0.58 2.82; C -1.17 -1.12 1.28; H -2.09 -0.77 1.75; C -1.08 -1.81 0.04; H -1.90 -2.04 -0.64; C 0.30 -2.04 -0.20; H 0.73 -2.47 -1.11; C 1.05 -1.60 0.94; H 2.14 -1.64 1.04; C -0.55 1.60 0.47; O -0.96 2.61 0.81; C 1.60 1.78 -1.55; H 2.28 1.85 -2.42; H 0.78 2.50 -1.71; H 2.16 2.11 -0.65; O 1.16 0.45 -1.44; H -0.31 0.36 -1.38"}]}, {"whole_spin": "triplet", "tries": 240, "path": "The lowest found. A lower one may exist.", "stages": [{"saddle_between": "the reactants' complex and the product, by descents on the potential, whose saddle is like this one", "imaginary_mode_cm-1": "879i", "enthalpy_over_the_free_reactants_at_298_K_kJ_mol": {"ωB97M-V": 133.8, "PW6B95-D3(BJ)": 136.3, "PBE0-D3(BJ)": 134.0, "r²SCAN-D4": 96.2, "range": "40.1 kJ/mol, 32% of their mean size", "signs": "agree"}, "of_which_zero_point_kJ_mol": -11.4, "entropy_at_298_K_J_mol_K": -153.8, "parting": ["O–H 1.64 Å, order 0.17"], "forming": ["Co–O 1.90 Å, order 0.75", "Co–H 1.46 Å, order 0.67"], "charge_on_the_first_reactants_atoms_e": 0.17, "spin_on_them": 1.95, "structure_Å": "Co 0.00 0.00 0.00; C 0.88 -1.60 1.26; H 1.02 -1.52 2.34; C -0.28 -2.14 0.60; H -1.18 -2.49 1.09; C -0.05 -2.09 -0.79; H -0.74 -2.41 -1.57; C 1.26 -1.54 -1.01; H 1.74 -1.39 -1.97; C 1.84 -1.28 0.26; H 2.83 -0.87 0.44; C 0.97 1.64 -0.07; O 1.58 2.59 -0.01; C -2.88 -0.14 0.09; H -3.79 0.42 -0.19; H -2.82 -1.04 -0.55; H -3.01 -0.49 1.13; O -1.76 0.70 -0.05; H -0.63 0.67 1.14"}], "lowest_complexes_found": [{"what": "the reactants' complex", "enthalpy_over_the_free_reactants_at_298_K_kJ_mol": {"ωB97M-V": -39.1, "PW6B95-D3(BJ)": -33.4, "PBE0-D3(BJ)": -34.4, "r²SCAN-D4": -37.8, "range": "5.7 kJ/mol, 16% of their mean size", "signs": "agree"}, "entropy_at_298_K_J_mol_K": -139.0, "parting": ["O–H 0.96 Å, order 0.95"], "forming": ["Co–O 2.22 Å, order 0.20", "Co–H 2.61 Å, order 0.00"], "charge_on_the_first_reactants_atoms_e": -0.17, "spin_on_them": 1.95}]}], "rates": {"whole_spin": "singlet", "°C": [100, 200, 300, 400], "log10_rate_constant_cm3_per_molecule_and_s": {"ωB97M-V": [-29.8, -26.8, -24.8, -23.3], "PW6B95-D3(BJ)": [-30.5, -27.3, -25.2, -23.7], "PBE0-D3(BJ)": [-30.1, -27.0, -25.0, -23.5], "r²SCAN-D4": [-20.6, -19.5, -18.8, -18.2], "CCSD(T)": [-20.5, -19.4, -18.7, -18.2], "range": [10.0, 7.9, 6.5, 5.5]}, "ωB97M-V_log10_chance_per_collision": [-20.5, -17.5, -15.5, -14.1], "ωB97M-V_limited_at_300_°C_by": "a saddle", "ωB97M-V_tunnelling_factor_at_the_highest_saddle": [2.4, 1.7, 1.4, 1.3]}, "doubts": ["A single product has to lose its energy in collisions, so at a reactor's low pressure the rate can be far lower, or the product may fall apart in another way.", "Some of these results are doubtful; see the notes after them."], "notes_on_the_results": {"doubts": ["CCSD(T) is unsure for CoH(CH3O)Cp(CO), whose T1 diagnostic is 0.046.", "The rate is the singlet path's, which the reactants in their lowest spins can reach only by a change of spin. That crossing wasn't calculated, and can make it far slower.", "The triplet path, which the reactants enter with no crossing, gives a log10 rate constant of -26.3 at 300 °C in ωB97M-V, which is what would remain if they never crossed on the way in."]}, "run_times": ["search over shapes, conformers and spins, with the learned potential OrbMol-v2, 3 runs (6 to 19 atoms): 12 to 136 s each on 4 vCPUs (AMD EPYC, Intel Xeon).", "ωB97X-D3(BJ) relaxations and vibrations, and single points in four functionals, in PySCF, 2 runs (13 to 19 atoms): 1,400 to 3,677 s each on 8 vCPUs (AMD EPYC).", "ωB97X-D3(BJ) relaxations and vibrations, and single points in four functionals, in PySCF (6 atoms): 31 s on 4 vCPUs (AMD EPYC).", "search for a reaction's path, with the learned potential OrbMol-v2, 6 runs (19 atoms): 422 to 786 s each on 16 vCPUs (AMD EPYC, Intel Xeon).", "ωB97X-D3(BJ) saddle search and vibrations, and single points in four functionals, in PySCF, 2 runs (19 atoms): 1,269 to 3,551 s each on 8 vCPUs (AMD EPYC, Intel Xeon).", "CCSD(T) in a triple-zeta basis, and MP2 in that and a quadruple-zeta one, in PySCF, 3 runs (13 to 19 atoms): 7,856 to 19,295 s each on 32 vCPUs (AMD EPYC, Intel Xeon).", "ωB97X-D3(BJ) relaxation of a complex, its vibrations, and single points in four functionals, in PySCF (19 atoms): 3,040 s on 8 vCPUs (AMD EPYC).", "CCSD(T) in a triple-zeta basis, and MP2 in that and a quadruple-zeta one, in PySCF (6 atoms): 21 s on 4 vCPUs (AMD EPYC)."]}